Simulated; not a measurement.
{"title": "Diffusion of Ar through Ni₂Si, as an interstitial", "series": ["Ar in silicides, between the sites", "Light impurities in Ni₂Si, between the sites"], "method": "Plane-wave PAW DFT in VASP 6.6.1, in a neutral periodic cell of the ideal crystal, of fixed size, with no spin–orbit coupling. The supercells have no spin, though PBEsol tested the guest's main structures for a moment. The learned potentials PET-OMat-S 1.0 and PET-MAD-S 1.6 proposed structures and shaped the optimiser's steps, and give none of the values. r²SCAN relaxed them with quicker settings: a coarse 2×2×2 k-mesh, a smearing of 0.2 eV, a cutoff of 400 eV, and softer PAW datasets, some with fewer semicore shells. Those also gave the guest's force constants, by central differences with the host held still. Its final energies are single points at 500 eV, with the recommended or harder datasets, on a 6×6×5 mesh in the coarse mesh's density (Harris's energy), extrapolated from a smearing of 0.1 eV to none. For those each structure was given any symmetry that it had within 0.1 Å, and stretched to those datasets' lattice, which was relaxed at 800 eV. r²SCAN+rVV10, PBEsol and RPBE gave single points at those structures on the coarse mesh, stretched to each one's own lattice (for r²SCAN+rVV10 only to first order, by the pressure), and take r²SCAN's correction for the mesh and its force constants. Each relaxed its own gases and elements.", "search": "Between them the potentials found 66 forms and tried 206 paths. r²SCAN's runs on those that could matter numbered 118 for single points, 3 for relaxations and 16 for searches for saddles. Each new saddle that converged was followed down to its ends. Twenty random cases were searched again, harder and from another seed but with the same potentials. They gave no path that was over 0.02 eV (1%) lower. The guest may push out a host atom that stays near, but the crystal has no other defect. In a real film, grain boundaries are often much faster than the lattice.", "definitions": "A migration barrier is the highest saddle of the lowest path found on which the guest can travel without end in those directions, over its lowest form. Directions are on the conventional cell's three axes. The diffusivity is a lone interstitial's, from harmonic transition-state theory for each hop found, summed over the crystal's network of them. It counts only the guest's own vibrations, and leaves out the host's, tunnelling, recrossing, expansion, melting and changes of phase. The theory fails where a barrier is under a few kT, and an error of 0.1 eV is 0.75 decades at 400 °C. The activation energy and D₀ are those of the tangent to ln D against 1/kT. The permeability is the interstitials' steady flux times a film's thickness, with 1 bar of each named gas on one side and no guest on the other. It assumes a dilute solution, surfaces in equilibrium with the gases, and that no compound of the guest forms, so under a reactive gas it's only a coefficient, to be scaled down to the guest's real activity. A relaxation volume is the defect's swelling of the crystal at a fixed shape: the rise in the cell's pressure times its volume, over the bulk modulus for an even scaling of the perfect crystal. A free crystal's can differ much where the crystal is anisotropic or its atoms shift under pressure, and a small one even in sign. The strain energy is roughly what the even swelling would release, and hasn't been taken off.", "known_errors": "We found no sound measurement for this sort of guest and host, so these values are unchecked. In tests, a still finer mesh moved barriers by up to 0.04 eV (3%) in eight cases, harder datasets at 600 eV by up to 0.01 eV (1%) in six, and a self-consistent density by as much in five. The fine mesh's own correction can be 0.2 eV (about 10%), so the path that the coarse one chose may not be quite the lowest. The cell's size wasn't tested. Relaxation volumes come from the coarse mesh, and were up to 12% off for five interstitials, and probably about 20% for copper's vacancy, though one doubtful test gave 50%. A hop that seemed to lie well under the highest had only one single point, which can miss its top.", "doubts": ["Some of these results are doubtful; see the notes after them."], "host": {"name": "Ni₂Si", "structure": "Co₂Si type", "space_group": "Pnma (62)", "r²SCAN lattice constants, Å": [4.942, 3.697, 7.008], "r²SCAN bulk modulus, under a uniform stretch with no relaxation, GPa": 226, "supercell": "96 sites, about 10 Å or more from their images", "formation energy, eV per atom": {"r²SCAN": -0.54, "r²SCAN+rVV10": -0.55, "PBEsol": -0.63, "RPBE": -0.52}, "r²SCAN mean Bader charges, e": {"Ni": -0.29, "Si": 0.57}}, "traps": "In r²SCAN, the Ni vacancy binds this guest by 3.09 eV. In r²SCAN, the Si vacancy binds this guest by 4.93 eV. With vacancies in equilibrium, r²SCAN has at most about 10^-21 of the guests as interstitials at 400 °C. So a measured diffusivity would be that much lower, unless the guest moves faster with vacancies, which wasn't calculated. Such traps lower the effective diffusivity, but not the steady permeation by interstitials.", "values": {"migration barrier along [0 1 0], eV": {"static": {"r²SCAN": 0.85, "r²SCAN+rVV10": 0.82, "PBEsol": 0.71, "RPBE": 0.74}, "with zero-point energies": {"r²SCAN": 0.85, "r²SCAN+rVV10": 0.81, "PBEsol": 0.7, "RPBE": 0.74}}, "migration barrier in all three dimensions, eV": {"static": {"r²SCAN": 1.08, "r²SCAN+rVV10": 1.04, "PBEsol": 0.99, "RPBE": 0.96}, "with zero-point energies": {"r²SCAN": 1.06, "r²SCAN+rVV10": 1.03, "PBEsol": 0.98, "RPBE": 0.95}}, "agreement": "r²SCAN, r²SCAN+rVV10, PBEsol and RPBE put the lowest static barrier from 0.71 to 0.85 eV, a spread of 16% of r²SCAN's value.", "diffusivity in the fastest direction": {"direction, in r²SCAN at 400 °C": "along [0 1 0]", "log₁₀ D, with D in m²/s": {"100 °C": {"r²SCAN": -18.8, "r²SCAN+rVV10": -18.4, "PBEsol": -16.5, "RPBE": -17.3}, "400 °C": {"r²SCAN": -13.6, "r²SCAN+rVV10": -13.4, "PBEsol": -12.3, "RPBE": -12.8}, "800 °C": {"r²SCAN": -11.2, "r²SCAN+rVV10": -11.1, "PBEsol": -10.4, "RPBE": -10.7}}, "activation energy at 400 °C, eV": {"r²SCAN": 0.85, "r²SCAN+rVV10": 0.82, "PBEsol": 0.68, "RPBE": 0.74}, "log₁₀ D₀ at 400 °C, with D₀ in m²/s": {"r²SCAN": -7.3, "r²SCAN+rVV10": -7.3, "PBEsol": -7.2, "RPBE": -7.2}}, "diffusivity in the slowest direction": {"direction, in r²SCAN at 400 °C": "along [0 0 1]", "log₁₀ D, with D in m²/s": {"100 °C": {"r²SCAN": -21.4, "r²SCAN+rVV10": -21.1, "PBEsol": -19.9, "RPBE": -19.9}, "400 °C": {"r²SCAN": -15.0, "r²SCAN+rVV10": -14.9, "PBEsol": -14.1, "RPBE": -14.2}, "800 °C": {"r²SCAN": -12.1, "r²SCAN+rVV10": -12.0, "PBEsol": -11.4, "RPBE": -11.6}}, "activation energy at 400 °C, eV": {"r²SCAN": 1.05, "r²SCAN+rVV10": 1.03, "PBEsol": 0.95, "RPBE": 0.95}, "log₁₀ D₀ at 400 °C, with D₀ in m²/s": {"r²SCAN": -7.2, "r²SCAN+rVV10": -7.2, "PBEsol": -6.9, "RPBE": -7.1}}, "log₁₀ of the permeability in the fastest direction, in atoms m⁻¹ s⁻¹": {"under Ar": {"100 °C": {"r²SCAN": -147.5, "r²SCAN+rVV10": -147.2, "PBEsol": -141.3, "RPBE": -138.7}, "400 °C": {"r²SCAN": -75.1, "r²SCAN+rVV10": -74.9, "PBEsol": -71.7, "RPBE": -70.2}, "800 °C": {"r²SCAN": -41.4, "r²SCAN+rVV10": -41.4, "PBEsol": -39.3, "RPBE": -38.4}}}}, "the lowest form, in r²SCAN": {"form": "The guest is on a site of Si, 0.45 Å from its centre. Site with no atom of its own within 0.7 Å: Ni (2.8 Å from the guest). An atom of Si (2.7 Å from the guest) lies off the sites, or shares one. An atom of Ni (3.4 Å from the guest) lies off the sites, or shares one.", "guest's nearest atoms' distances, Å": {"Ni": [2.29, 2.39, 2.46, 2.48, 2.63, 2.75, 2.76, 2.78, 2.95], "Si": [2.7]}, "guest's Bader charge, e": -0.18, "guest's Bader volume, Å³": 13.7, "quanta of the guest's vibrations, meV": [22, 24, 33], "relaxation volume, Å³": 30.9, "strain energy of the fixed cell, eV": 0.66, "atoms around the guest (x y z from it, Å)": "Ni -1.32 -1.84 -0.35; Ni 0.93 -1.60 1.52; Ni -0.31 0.48 -2.39; Ni 1.44 -1.61 -1.22; Ni -1.06 2.36 -0.47; Si 1.51 2.23 -0.12; Ni 2.66 0.34 0.59; Ni -0.76 0.31 2.63; Ni -2.69 0.36 0.59; Ni 0.42 2.38 1.69; Si -2.50 0.37 -1.69; Si -2.11 -1.47 1.85; Si 2.69 0.34 -1.77; Si 0.30 -3.33 0.13; Ni 1.43 2.15 -2.17; Si -1.93 2.18 1.77"}, "the highest saddle for travel along [0 1 0], in r²SCAN": {"on a hop in which": "the guest moves 1.85 Å", "form": "The guest lies 1.34 Å from the nearest site, which is one of Ni. Sites with no atom of their own within 0.7 Å: Ni (1.3 Å from the guest), Ni (1.4 Å from the guest). An atom of Ni (2.1 Å from the guest) lies off the sites, or shares one. An atom of Ni (2.2 Å from the guest) lies off the sites, or shares one.", "guest's nearest atoms' distances, Å": {"Ni": [2.12, 2.24, 2.34, 2.34, 2.68], "Si": [2.53, 2.66, 2.66]}, "guest's Bader charge, e": -0.23, "guest's Bader volume, Å³": 12.8, "quanta of the guest's vibrations across the path, meV": [26, 40], "relaxation volume, Å³": 29.5, "strain energy of the fixed cell, eV": 0.6, "atoms around the guest (x y z from it, Å)": "Ni 1.64 0.00 -1.35; Ni 0.03 0.00 2.24; Ni -1.24 -1.96 -0.28; Ni -1.24 1.96 -0.28; Si -2.03 0.00 -1.51; Si 1.78 -1.98 0.05; Si 1.78 1.98 0.05; Ni -2.52 0.00 0.92; Ni 2.81 0.00 0.79; Si -1.26 -1.83 2.08; Si -1.26 1.83 2.08; Ni -0.28 1.90 -2.69; Ni -0.28 -1.90 -2.69; Ni 1.68 1.82 2.39; Ni 1.68 -1.82 2.39"}, "the highest saddle for travel in all three dimensions, in r²SCAN": {"on a hop in which": "an atom of Si moves 2.5 Å, the guest moves 2.14 Å, an atom of Ni moves 1.45 Å and an atom of Ni moves 1.35 Å", "form": "The guest lies 1.5 Å from the nearest site, which is one of Si. Sites with no atom of their own within 0.7 Å: Si (1.5 Å from the guest), Si (1.7 Å from the guest). An atom of Si (2.4 Å from the guest) lies off the sites, or shares one. An atom of Si (2.5 Å from the guest) lies off the sites, or shares one.", "guest's nearest atoms' distances, Å": {"Ni": [2.19, 2.29, 2.29, 2.31], "Si": [2.43, 2.47]}, "guest's Bader charge, e": -0.28, "guest's Bader volume, Å³": 12.9, "quanta of the guest's vibrations across the path, meV": [27, 30], "relaxation volume, Å³": 29.7, "strain energy of the fixed cell, eV": 0.61, "atoms around the guest (x y z from it, Å)": "Ni -1.61 0.00 -1.47; Ni 0.16 2.28 0.03; Ni 0.16 -2.28 0.03; Ni 1.44 0.00 1.82; Si 2.17 0.00 -1.08; Si -1.66 0.00 1.83; Ni 0.56 0.00 -2.93; Si -0.70 1.92 -2.25; Si -0.70 -1.92 -2.25; Ni -2.36 1.85 0.70; Ni -2.36 -1.85 0.70; Ni -0.51 -1.81 2.53; Ni -0.51 1.81 2.53; Ni 2.66 -1.82 0.53; Ni 2.66 1.82 0.53; Ni 1.87 2.00 -1.88; Ni 1.87 -2.00 -1.88"}, "path": {"about": "These hops can be repeated without end, with any steps between forms that differ by under 0.35 Å, which are taken to have no barrier and aren't listed. Energies here are r²SCAN's with the quicker settings, which can be 0.1 eV or more off, over form A, which is the lowest. A form with no energy wasn't fully relaxed in DFT, and its shape may be a learned potential's. A is in none of these hops, so the barrier includes their forms' height over it, and reaching them from A may cost more.", "forms": {"A": {"energy, eV": 0.0, "form": "The guest is on a site of Si, 0.45 Å from its centre. Site with no atom of its own within 0.7 Å: Ni (2.8 Å from the guest). An atom of Si (2.7 Å from the guest) lies off the sites, or shares one. An atom of Ni (3.4 Å from the guest) lies off the sites, or shares one.", "guest's nearest atoms' distances, Å": {"Ni": [2.29, 2.39, 2.46, 2.48, 2.63, 2.75, 2.76, 2.78, 2.95], "Si": [2.7]}}, "B": {"energy, eV": null, "form": "The guest lies 1.31 Å from the nearest site, which is one of Ni. Sites with no atom of their own within 0.7 Å: Ni (1.3 Å from the guest), Ni (1.3 Å from the guest). An atom of Ni (2.2 Å from the guest) lies off the sites, or shares one. An atom of Ni (2.2 Å from the guest) lies off the sites, or shares one.", "guest's nearest atoms' distances, Å": {"Ni": [2.15, 2.15, 2.63, 2.64], "Si": [2.44, 2.46]}}}, "hops": [{"from": "B", "to": "B", "in which": "the guest moves 1.85 Å", "top, eV": 0.92}]}, "notes_on_the_results": {"doubts": ["With the lowest interstitial the whole cell distorts (its far half by 0.11 Å), so its energy may depend much on the cell's size.", "The fixed cell holds 0.66 eV of strain with the lowest interstitial, and in a larger one its energy would probably be lower by half of that or more.", "The fixed cell holds 0.60 eV of strain with the highest saddle, and in a larger one its energy would probably be lower by half of that or more.", "The fixed cell holds 0.61 eV of strain with the highest saddle of a further direction, and in a larger one its energy would probably be lower by half of that or more.", "The barrier of a further direction rests on a hop that DFT checked only by single points, as no descent from a saddle confirmed it. No path was found without that hop."]}, "run_times": ["a perfect crystal, relaxed in r²SCAN in VASP, 4 runs (1 to 12 atoms): 64 to 1,853 s each on 32 vCPUs (AMD EPYC, Intel Xeon).", "a perfect crystal, relaxed in PBEsol in VASP, 3 runs (1 to 12 atoms): 35 to 659 s each on 32 vCPUs (AMD EPYC, Intel Xeon).", "a perfect crystal, relaxed in RPBE in VASP, 3 runs (1 to 12 atoms): 33 to 1,436 s each on 32 vCPUs (AMD EPYC, Intel Xeon).", "a perfect crystal, relaxed in r²SCAN+rVV10 in VASP, 3 runs (1 to 12 atoms): 77 to 718 s each on 32 vCPUs (AMD EPYC, Intel Xeon).", "a reference gas, relaxed in r²SCAN in VASP, with its vibrations (1 atoms): 55 s on 16 vCPUs (AMD EPYC).", "a reference gas, relaxed in PBEsol in VASP, with its vibrations (1 atoms): 25 s on 16 vCPUs (Intel Xeon).", "a reference gas, relaxed in RPBE in VASP, with its vibrations (1 atoms): 31 s on 16 vCPUs (AMD EPYC).", "a reference gas, relaxed in r²SCAN+rVV10 in VASP, with its vibrations (1 atoms): 80 s on 16 vCPUs (Intel Xeon).", "single points in r²SCAN and r²SCAN+rVV10 in VASP, with Bader charges by critic2, and r²SCAN's levels on the fine mesh, 9 runs (96 to 97 atoms): 3,126 to 6,077 s each on 32 vCPUs (AMD EPYC, Intel Xeon).", "a PBEsol single point in VASP, on the coarse mesh, 9 runs (96 to 97 atoms): 372 to 817 s each on 16 vCPUs (AMD EPYC, Intel Xeon).", "a RPBE single point in VASP, on the coarse mesh, 9 runs (96 to 97 atoms): 472 to 912 s each on 16 vCPUs (AMD EPYC, Intel Xeon).", "a search for forms and paths with the learned potential PET-OMat-S 1.0, which only proposes structures (97 atoms): 856 s on 8 vCPUs (Intel Xeon).", "a search for forms and paths with the learned potential PET-MAD-S 1.6, which only proposes structures (97 atoms): 769 s on 8 vCPUs (Intel Xeon).", "the choice of the next runs, with any further paths from the learned potential PET-OMat-S 1.0, 22 runs: 2 to 195 s each on 4 vCPUs (AMD EPYC, Intel Xeon).", "a r²SCAN single point in VASP, to screen a proposed structure, 118 runs (97 atoms): 407 to 1,936 s each on 16 vCPUs (AMD EPYC, Intel Xeon).", "a r²SCAN relaxation in VASP, with the guest's force constants, 3 runs (97 atoms): 2,085 to 2,285 s each on 32 vCPUs (AMD EPYC).", "a r²SCAN search for a saddle in VASP, with the guest's force constants and a descent to its ends, 13 runs (97 atoms): 1,097 to 14,119 s each on 32 vCPUs (AMD EPYC, Intel Xeon).", "a r²SCAN search for a saddle in VASP, from an elastic band, with the guest's force constants and a descent to its ends, 3 runs (97 atoms): 4,621 to 5,952 s each on 32 vCPUs (AMD EPYC).", "PBEsol single points in VASP, with and without spin, 2 runs (97 atoms): 1,065 to 1,356 s each on 16 vCPUs (AMD EPYC, Intel Xeon)."]}